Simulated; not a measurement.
{"formula": "Ac2Ni2Br", "space_group": "R-3m", "property": "plasma frequency and Fermi velocity", "method": {"name": "r²SCAN+rVV10", "program": "The DFT code and BoltzTraP2 26.3.1", "known_error": "In our tests on 28 metals, its plasma frequencies missed the measured ones by 13% in the median and were mostly too high, most of all in the magnets Fe and FeSn, at 1.7 and 2.6 times the measured."}, "notes": ["BoltzTraP2 interpolated the bands from 9614 irreducible k-points. The sums over the Fermi surface are at 300 K, without spin–orbit coupling. The plasma frequency is Drude's, unscreened. All electrons are taken to have one mean free path λ, which isn't calculated. Correlations that make electrons heavier are left out."], "structure": {"cell": {"a": 4.15, "c": 26.556}, "sites": [["Ac", "6c", 0, 0, 0.4274], ["Ni", "6c", 0, 0, 0.1667], ["Br", "3a", 0, 0, 0]], "relaxed_in": "r²SCAN+rVV10", "starting_structure": "a guess, made by putting other elements into another crystal's structure, and relaxing or resizing it with learned potentials"}, "values": {"plasma_frequency_eV": 2.42, "rms_fermi_velocity_1e5_m_per_s": 2.8, "resistivity_times_mean_free_path_1e-16_ohm_m2": 25.8, "lowest_plasma_frequency_eV": 1.36, "highest_plasma_frequency_eV": 2.8, "resistivity_times_mean_free_path_along_best_axis_1e-16_ohm_m2": 19.5, "resistivity_times_mean_free_path_along_worst_axis_1e-16_ohm_m2": 73.7}, "ground_state": {"method": "r²SCAN+rVV10", "program": "dft", "energy_above_hull_meV_per_atom": 0, "magnetic_order": "none"}, "notes_on_the_results": {"notes": ["The plasma frequency is 2.80 eV in the ab plane and 1.36 along c, with a root mean square of 2.42. On their own k-mesh, these sums have 0.75 states per eV and atom at the Fermi level.", "The resistivity times λ is 19.5 × 10⁻¹⁶ Ω m² in the ab plane and 73.7 along c, with a harmonic mean of 25.8."]}, "run_times": {"this_property": ["r²SCAN+rVV10 single point with band energies (5 atoms, 432 k-points, bands at 80 k-points): 38 s on 4 vCPUs (Intel Xeon).", "r²SCAN+rVV10 single point with band energies, 14 runs (5 atoms, 432 k-points): from 8 s (bands at 320 k-points) to 92 s (bands at 1,633 k-points) on 16 vCPUs, summing to 11 min.", "BoltzTraP2, band interpolation and Boltzmann transport, 4 runs (5 atoms, 3 bands): from 2 s (80 irreducible k-points) to 12 s (1,456 irreducible k-points) on 4 vCPUs (AMD EPYC), summing to 19 s.", "BoltzTraP2, band interpolation and Boltzmann transport, 2 runs (5 atoms, 3 bands): 33 s (3,266 irreducible k-points) and 5.9 min (9,614 irreducible k-points) on 32 vCPUs (AMD EPYC).", "Together these used 6.3 vCPU-hours."]}}